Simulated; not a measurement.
{"formula": "Sc2NiSn", "space_group": "P2_1/m", "property": "plasma frequency and Fermi velocity", "method": {"name": "r²SCAN", "program": "The DFT code and BoltzTraP2 26.3.1", "known_error": "In our tests on 28 metals, its plasma frequencies missed the measured ones by 13% in the median and were mostly too high, most of all in the magnets Fe and FeSn, at 1.7 and 2.6 times the measured."}, "notes": ["BoltzTraP2 interpolated the bands from 944 irreducible k-points. The sums over the Fermi surface are at 300 K, without spin–orbit coupling. The plasma frequency is Drude's, unscreened. All electrons are taken to have one mean free path λ, which isn't calculated. Correlations that make electrons heavier are left out."], "structure": {"cell": {"a": 5.678, "b": 4.315, "c": 6.958, "beta": 113.27}, "sites": [["Sc", "2e", 0.1554, 0.25, 0.4316], ["Sc", "2e", 0.256, 0.25, 0.9203], ["Ni", "2e", 0.6387, 0.25, 0.3166], ["Sn", "2e", 0.6798, 0.25, 0.7643]], "relaxed_in": "r²SCAN", "starting_structure": "a guess, made by putting other elements into a known structure and scaling its cell"}, "values": {"plasma_frequency_eV": 1.83, "rms_fermi_velocity_1e5_m_per_s": 2.67, "resistivity_times_mean_free_path_1e-16_ohm_m2": 42.4, "lowest_plasma_frequency_eV": 1.63, "highest_plasma_frequency_eV": 1.97, "resistivity_times_mean_free_path_along_best_axis_1e-16_ohm_m2": 36.7, "resistivity_times_mean_free_path_along_worst_axis_1e-16_ohm_m2": 53.1}, "ground_state": {"method": "r²SCAN", "program": "dft", "energy_above_hull_meV_per_atom": 66, "magnetic_order": "none"}, "notes_on_the_results": {"notes": ["The plasma frequency is 1.97 eV along b, 1.87 at 19° from [101] and 1.63 at 7° from [10−1], with a root mean square of 1.83. On their own k-mesh, these sums have 0.35 states per eV and atom at the Fermi level.", "The resistivity times λ is 36.7 × 10⁻¹⁶ Ω m² along b, 40.5 at 11° from the normal to the bc plane and 53.1 at 11° from c, with a harmonic mean of 42.4."]}, "run_times": {"this_property": ["r²SCAN single point with band energies, 5 runs (8 atoms, 270 k-points): from 8 s (bands at 144 k-points) to 18 s (bands at 944 k-points) on 16 vCPUs (AMD EPYC), summing to 67 s.", "BoltzTraP2, band interpolation and Boltzmann transport, 3 runs (8 atoms, 6 bands): from 4 s (144 irreducible k-points) to 7 s (944 irreducible k-points) on 4 vCPUs (AMD EPYC), summing to 16 s.", "Together these used 19 vCPU-minutes."]}}